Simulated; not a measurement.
{"series": "Adsorption of compounds of B on bare monoclinic HfO₂(-111)", "what_changes": "the ligands", "about": "These values are gathered from the members' own records, and the series may have further members that aren't given here. A pair of members is compared in the methods that have both. The methods disagree on it if two put it in opposite orders, each by more than any stated margin, and it's otherwise too close to tell if one is within that margin. Signs are counted likewise. A percentage is null where the mean size is within the margin. Agreement between methods doesn't show that they're right.", "quantities": [{"quantity": "adsorption energy, in eV", "methods_and_checks": ["Plane-wave PAW DFT, with one adsorbate in a periodic slab's cell. A learned potential proposed the poses, r²SCAN+rVV10 relaxed the best, and the other functionals took its lowest structure, which they relaxed again on metals and left as it was elsewhere, so another form may be lower in them. Each value is for the lowest structure found in which the adsorbate stays whole, counted from the clean slab and the free adsorbate, and is negative for binding. A member that reacted in every start, or in effect in its lowest structure, is missing. Reactions weren't searched for and no barrier was calculated, so a member with no remark on a lower product may be only metastable too. Members can also differ in their cell, as each one's coverage shows, and unlike surfaces in their slab's thickness and in how fully they're ended."], "members": [{"member": "BH3", "note": "0.8 per nm²; B bonded to the surface's O at 1.48 Å; counted from the monomer, though its vapour can be largely dimers; its class is unchecked against measurements", "r²SCAN+rVV10": -2.4, "rev-vdW-DF2": -2.16, "RPBE-D3": -2.01, "HSE06-D3": -2.48, "ωB97M-V": -2.24}, {"member": "BF3", "note": "0.8 per nm²; B bonded to the surface's O at 1.41 Å; its class is unchecked against measurements", "r²SCAN+rVV10": -2.56, "rev-vdW-DF2": -2.15, "RPBE-D3": -1.76, "HSE06-D3": -2.43, "ωB97M-V": -2.62}, {"member": "BCl3", "note": "0.8 per nm²; B bonded to the surface's O at 1.37 Å; its class is unchecked against measurements", "r²SCAN+rVV10": -2.95, "rev-vdW-DF2": -2.57, "RPBE-D3": -2.29, "HSE06-D3": -3.12, "ωB97M-V": -3.07}, {"member": "BMe3", "note": "0.8 per nm²; B bonded to the surface's O at 1.59 Å; its class is unchecked against measurements", "r²SCAN+rVV10": -1.38, "rev-vdW-DF2": -1.06, "RPBE-D3": -0.87, "HSE06-D3": -1.5, "ωB97M-V": -1.42}], "agreement": {"margin": 0.05, "all methods": {"on_each_member's_sign": {"agree": 4, "disagree": 0}, "on_each_pair's_order": {"agree": 5, "disagree": 1}}, "rev-vdW-DF2 against r²SCAN+rVV10": {"on_each_member's_sign": {"agree": 4, "disagree": 0}, "on_each_pair's_order": {"agree": 5, "disagree": 0, "too_close_to_tell": 1}, "mean_difference": 0.338, "mean_absolute_difference_as_percent_of_the_mean_size": 14.5, "mean_absolute_difference_in_changes_between_members_as_percent_of_their_mean_size": 11.7}, "RPBE-D3 against r²SCAN+rVV10": {"on_each_member's_sign": {"agree": 4, "disagree": 0}, "on_each_pair's_order": {"agree": 5, "disagree": 1}, "mean_difference": 0.59, "mean_absolute_difference_as_percent_of_the_mean_size": 25.4, "mean_absolute_difference_in_changes_between_members_as_percent_of_their_mean_size": 28.3}, "HSE06-D3 against r²SCAN+rVV10": {"on_each_member's_sign": {"agree": 4, "disagree": 0}, "on_each_pair's_order": {"agree": 5, "disagree": 0, "too_close_to_tell": 1}, "mean_difference": -0.06, "mean_absolute_difference_as_percent_of_the_mean_size": 5.4, "mean_absolute_difference_in_changes_between_members_as_percent_of_their_mean_size": 19.3}, "ωB97M-V against r²SCAN+rVV10": {"on_each_member's_sign": {"agree": 4, "disagree": 0}, "on_each_pair's_order": {"agree": 6, "disagree": 0}, "mean_difference": -0.015, "mean_absolute_difference_as_percent_of_the_mean_size": 4.1, "mean_absolute_difference_in_changes_between_members_as_percent_of_their_mean_size": 17.7}}}]}